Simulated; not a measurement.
{"reaction": "MoI4 + Si2Cl6 → Mo(SiCl3)I3 + SiCl3I", "what": "Silylation in the gas: I on Mo changes places with SiCl3 on the Si of Si2Cl6.", "about": "One reaction of two uncharged molecules in the gas. The first is a precursor for atomic layer or chemical vapour deposition, a fragment of one or the product of its earlier exchanges, and the other a co-reactant, etchant, by-product or radical that it may meet. Such reactions run where doses overlap, and are only analogues of those on a surface. The reaction was listed by rule, so the same pair may react faster in another way, and its molecules may never have been made. Each is taken as a monomer, though some, such as BH3 and many of Al's, dimerise. Formulas show which atoms are joined, and no multiple bonds.", "method": {"program": "PySCF 2.15.1, in Gaussian basis sets with density fitting. Elements beyond Kr have scalar-relativistic core potentials, and lighter ones no relativity.", "search": "The learned potential OrbMol-v2 searched each molecule's shapes, conformers and spins. It sought the path from random guesses with the bonds half made, and by drawing the free molecules together, and followed each saddle down on both sides. Isomers of one complex are taken to interconvert freely.", "structures": "The lowest few forms of each molecule and the lowest path's saddles were relaxed in ωB97X-D3(BJ), in def2-TZVP with def2-SVP on C and H. So were that path's intermediates, and the reactants' complex and the deepest one where the potential binds them by over 34 kJ/mol, in one whole spin. That functional also gave the harmonic vibrations (by finite differences), the dipoles, the Mayer bond orders and the Hirshfeld charges, whose free atoms are spherical, spin-restricted Hartree–Fock ones.", "energies": "Single points on those structures in def2-TZVPD, with no counterpoise correction. ωB97M-V is the main method, and each molecule has the spin that is lowest in it. Open shells are unrestricted, and so is a singlet saddle, pair's complex or molecule with a partly filled d shell, where ωB97X-D3(BJ) finds that lower. Those states were tested for stability only in that functional, from which the others start. The d⁰ molecules of Cr, Ru and Os were tested too, unless a doubt says otherwise, but are taken as open shells only where all four functionals prefer that by 8 kJ/mol or more, since exact exchange favours it. Other singlet molecules are restricted and untested. r²SCAN has no exact exchange, and usually puts barriers too low. Spin–orbit coupling is left out, but for the levels of free O, OH and halogen atoms, which are from separate first-order PBE0 runs in our DFT code.", "thermal_terms": "Ideal gases at 1 bar, of rigid rotors with unscaled harmonic vibrations, each in one conformer. The entropy of modes under about 100 cm⁻¹ is damped by Grimme's formula. All the methods share these terms."}, "known_errors": ["Against measurements on small molecules, ωB97M-V missed three of our five marks. Its reaction enthalpies are off by 7 kJ/mol on average (8%) in 27 cases with no transition metal, which passed, and by 20 (24%) in 14 with one, which missed. Its 16 rates of abstraction are off threefold on average, which passed. Its 12 other rates are off twentyfold, and their changes between like cases by 106%, which missed. The worst are its only two of transition metals: Ti(NMe2)4 with NH3 is ten million times too slow, for no known reason, and Fe(CO)4 with H2, which changes spin, 20,000 times too fast. Its 20 activation energies are off by 7 kJ/mol (42%), which missed. In that order CCSD(T), which lacks that Ti case, is off by 6%, 16%, elevenfold, eightfold and 21%. Four more cases have no calculated rate. Nearly all the rates are of silanes and germanes, and none is of Mo, W, Ru, Rh or Ir, nor of an exchange between centres, a silylation, an addition to an oxo or a transfer of O.", "In 47 random cases with a rate, most of them small, a separate search from other random starts gave one over ten times higher in 1 (2%), by 300,000 times, and over ten times lower in 2.", "DFT refines only the potential's lowest saddle for a stage, unless that fails. "], "molecules": {"MoI4": {"spin": "triplet", "other_spins_over_it_kJ_mol": {"singlet, as one determinant that mixes spins (⟨S²⟩ is 1.01 in ωB97M-V), so the pure spin's gap can be twice this": {"ωB97M-V": 33.4, "PW6B95-D3(BJ)": 30.6, "PBE0-D3(BJ)": 33.5, "r²SCAN-D4": 39.8}}, "reacting_bonds": ["Mo–I 2.53 Å, order 1.28"], "charges_e": ["Mo +0.34"], "dipole_D": 0.0, "symmetry_number": 12}, "Si2Cl6": {"spin": "singlet", "reacting_bonds": ["Si–Si 2.31 Å, order 0.90"], "charges_e": ["Si +0.24"], "dipole_D": 0.0, "symmetry_number": 6}, "Mo(SiCl3)I3": {"spin": "triplet", "other_spins_over_it_kJ_mol": {"singlet, as one determinant that mixes spins (⟨S²⟩ is 1.01 in ωB97M-V), so the pure spin's gap can be twice this": {"ωB97M-V": 36.8, "PW6B95-D3(BJ)": 30.5, "PBE0-D3(BJ)": 32.9, "r²SCAN-D4": 34.7}}, "reacting_bonds": ["Mo–Si 2.43 Å, order 1.00"], "charges_e": ["Mo +0.30"], "dipole_D": 2.7, "symmetry_number": 3}, "SiCl3I": {"spin": "singlet", "reacting_bonds": ["Si–I 2.39 Å, order 1.24"], "charges_e": ["Si +0.29"], "dipole_D": 0.48, "symmetry_number": 3}}, "reaction_enthalpy_at_298_K_kJ_mol": {"ωB97M-V": 6.0, "PW6B95-D3(BJ)": 17.1, "PBE0-D3(BJ)": 18.5, "r²SCAN-D4": 28.0, "range": "22.0 kJ/mol, 126% of their mean size", "signs": "agree"}, "of_which_zero_point_kJ_mol": 0.0, "reaction_entropy_at_298_K_J_mol_K": 8.8, "ωB97M-V_reaction_free_energy_at_1_bar_kJ_mol": {"100 °C": 2.5, "200 °C": 1.1, "300 °C": -0.2, "400 °C": -1.7}, "paths": [{"whole_spin": "triplet", "tries": 216, "path": "The lowest found, which DFT didn't confirm whole, so it has no rate. A lower one may exist.", "stages": [{"no_saddle_in_DFT": "The potential has one between the reactants' complex and the products' complex. DFT converged one from it, but its descents didn't reach those minima.", "electronic_energy_of_the_potentials_saddle_over_the_free_reactants_kJ_mol": {"ωB97M-V": 157.3, "PW6B95-D3(BJ)": 119.0, "PBE0-D3(BJ)": 141.9, "r²SCAN-D4": 161.6, "range": "42.6 kJ/mol, 29% of their mean size", "signs": "agree"}}], "lowest_complexes_found": [{"what": "the reactants' complex", "enthalpy_over_the_free_reactants_at_298_K_kJ_mol": {"ωB97M-V": -16.2, "PW6B95-D3(BJ)": -22.0, "PBE0-D3(BJ)": -19.2, "r²SCAN-D4": -9.0, "range": "13.0 kJ/mol, 78% of their mean size", "signs": "agree"}, "entropy_at_298_K_J_mol_K": -150.2, "parting": ["Mo–I 2.53 Å, order 1.26", "Si–Si 2.31 Å, order 0.90"], "forming": ["Mo–Si 5.31 Å, order 0.00", "Si–I 4.48 Å, order 0.00"], "charge_on_the_first_reactants_atoms_e": -0.01, "spin_on_them": 1.99}]}], "run_times": ["search over shapes, conformers and spins, with the learned potential OrbMol-v2, 4 runs (5 to 8 atoms): 12 to 25 s each on 4 vCPUs (AMD EPYC, Intel Xeon).", "ωB97X-D3(BJ) relaxations and vibrations, and single points in four functionals, in PySCF, 2 runs (5 to 8 atoms): 7,653 to 12,093 s each on 16 vCPUs (AMD EPYC).", "ωB97X-D3(BJ) relaxations and vibrations, and single points in four functionals, in PySCF, 2 runs (5 to 8 atoms): 157 to 576 s each on 8 vCPUs (AMD EPYC).", "search for a reaction's path, with the learned potential OrbMol-v2, 2 runs (13 atoms): 245 to 548 s each on 16 vCPUs (AMD EPYC).", "a saddle search in PySCF, with no result as it passed its time limit: 60,004 s on 32 vCPUs (AMD EPYC).", "ωB97X-D3(BJ) saddle search and vibrations, and single points in four functionals, in PySCF (13 atoms): 54,030 s on 60 vCPUs (Intel Xeon).", "ωB97X-D3(BJ) relaxation of a complex, its vibrations, and single points in four functionals, in PySCF (13 atoms): 11,075 s on 32 vCPUs (AMD EPYC)."]}